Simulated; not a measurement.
{"formula": "Bi2MgHfO6", "space_group": "R3", "property": "effective masses", "method": {"name": "r²SCAN without spin–orbit coupling or phonons, as the bare bands' conductivity masses, averaged over each edge's carriers at 300 K", "program": "The DFT code and BoltzTraP2 26.3.1"}, "notes": ["A carrier's mass is the harmonic mean over directions.", "The distance to the next band is the least at one k-point, among the states within 0.1 eV of the edge.", "Spin–orbit coupling on its heavy atoms can change the masses markedly.", "Coordinates of k are in the reciprocal axes of the conventional cell.", "The remaining notes are on the crystal's structure and ground state.", "With spin–orbit coupling a gap in r²SCAN is usually too narrow, so it needn't be nearer the real one than the gap without."], "caution": "Some of these results are doubtful; see the notes after them.", "values": {"electron_mass_mₑ": 0.65, "electron_masses_by_direction_mₑ": {"in the ab plane": 0.71, "along c": 0.56}, "electron_density_of_states_mass_mₑ": 1.4, "effective_density_of_conduction_states_at_300_K_per_cm3": 4.2e+19, "conduction_bottom_at": "zone-boundary point k = (0, 0.5, 1)", "distance_to_the_next_conduction_band_eV": 1.0, "hole_mass_mₑ": 3.2, "hole_masses_by_direction_mₑ": {"in the ab plane": 2.3, "along c": 11}, "hole_density_of_states_mass_mₑ": 13, "effective_density_of_valence_states_at_300_K_per_cm3": 1.2e+21, "valence_top_at": "near k = (0.35, −0.18, 0.43)", "distance_to_the_next_valence_band_eV": 0.05}, "structure": {"cell": {"a": 5.723, "c": 14.336}, "sites": [["Bi", "3a", 0, 0, 0], ["Bi", "3a", 0, 0, 0.4974], ["Mg", "3a", 0, 0, 0.7142], ["Hf", "3a", 0, 0, 0.2148], ["O", "9b", 0.0991, 0.3613, 0.7781], ["O", "9b", 0.1048, 0.7502, 0.2783]], "relaxed_in": "r²SCAN", "starting_structure": "a guess, made by putting other elements into a known structure and scaling its cell"}, "ground_state": {"method": "r²SCAN", "program": "dft", "energy_above_hull_meV_per_atom": 39, "magnetic_order": "none"}, "notes_on_the_results": {"notes": ["HSE06 puts the valence top at zone-boundary point k = (0, 0, 1.5), so the holes' masses may differ from these.", "The remaining notes are on the crystal's structure and ground state.", "Without spin–orbit coupling, a wide gap in r²SCAN of an oxide of Bi is typically within about 10% of the measured edge of absorption."], "on_the_method": {"known_error": "We have no test on bands as narrow as its holes', whose masses depend strongly on the functional, and whose real carriers often hop as small polarons."}}, "run_times": {"this_property": ["r²SCAN single point with band energies, 3 runs (10 atoms, 4×4×4 k-mesh): from 7 s (bands at 1 k-point) to 16 s (bands at 71 k-points) on 4 vCPUs (AMD EPYC), summing to 37 s.", "r²SCAN single point with band energies, 4 runs (10 atoms, 4×4×4 k-mesh): from 9 s (bands at 264 k-points) to 17 s (bands at 320 k-points) on 16 vCPUs (AMD EPYC), summing to 52 s.", "BoltzTraP2, band interpolation and Boltzmann transport (10 atoms, 3 bands, 628 irreducible k-points): 37 s on 4 vCPUs (AMD EPYC).", "Together these used 19 vCPU-minutes."]}}